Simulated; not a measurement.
{"formula": "Zr5Au3B", "space_group": "P6_3/mcm", "property": "plasma frequency and Fermi velocity", "method": {"name": "r²SCAN", "program": "The DFT code and BoltzTraP2 26.3.1", "known_error": "In our tests on 28 metals, its plasma frequencies missed the measured ones by 13% in the median and were mostly too high, most of all in the magnets Fe and FeSn, at 1.7 and 2.6 times the measured."}, "notes": ["BoltzTraP2 interpolated the bands from 936 irreducible k-points. The sums over the Fermi surface are at 300 K, without spin–orbit coupling. The plasma frequency is Drude's, unscreened. All electrons are taken to have one mean free path λ, which isn't calculated. Correlations that make electrons heavier are left out."], "structure": {"cell": {"a": 8.481, "c": 5.447}, "sites": [["Zr", "4d", "1/3", "2/3", 0], ["Zr", "6g", 0.234, 0, 0.25], ["Au", "6g", 0.5944, 0, 0.25], ["B", "2b", 0, 0, 0]], "relaxed_in": "r²SCAN", "starting_structure": "a guess, made by putting other elements into another crystal's structure, and relaxing or resizing it with learned potentials"}, "values": {"plasma_frequency_eV": 2.04, "rms_fermi_velocity_1e5_m_per_s": 1.89, "resistivity_times_mean_free_path_1e-16_ohm_m2": 27.4, "lowest_plasma_frequency_eV": 1.29, "highest_plasma_frequency_eV": 3.02, "resistivity_times_mean_free_path_along_best_axis_1e-16_ohm_m2": 15.4, "resistivity_times_mean_free_path_along_worst_axis_1e-16_ohm_m2": 44.8}, "ground_state": {"method": "r²SCAN", "program": "dft", "energy_above_hull_meV_per_atom": 0, "magnetic_order": "none"}, "notes_on_the_results": {"notes": ["The plasma frequency is 1.29 eV in the ab plane and 3.02 along c, with a root mean square of 2.04. On their own k-mesh, these sums have 0.84 states per eV and atom at the Fermi level.", "The resistivity times λ is 44.8 × 10⁻¹⁶ Ω m² in the ab plane and 15.4 along c, with a harmonic mean of 27.4."]}, "run_times": {"this_property": ["r²SCAN single point with band energies, 9 runs (18 atoms, 175 k-points): from 10 s (bands at 35 k-points) to 59 s (bands at 936 k-points) on 16 vCPUs, summing to 5.2 min.", "BoltzTraP2, band interpolation and Boltzmann transport, 5 runs (18 atoms): from 3 s (12 bands, 35 irreducible k-points) to 12 s (12 bands, 936 irreducible k-points) on 4 vCPUs (Intel Xeon), summing to 26 s.", "Together these used 85 vCPU-minutes."]}}